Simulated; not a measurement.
{"formula": "La5AlS4", "space_group": "I4/m", "property": "Bader charges", "method": {"name": "r²SCAN+rVV10, with Bader's analysis of the density", "program": "our DFT code", "known_error": "In our tests on over 100 crystals, our DFT code's and VASP's mean charges of an element differed by 0.01 e in the median, and by about 0.3 e at most, in perchlorates, where our DFT code's match a calculation with all the electrons."}, "notes": ["Sites are numbered by element in the order of the structure's list, and are given only where an element's atoms differ by 0.05 e or more.", "A Bader charge is not an oxidation state: in a salt it's usually smaller, and in an alloy it also counts how the atoms share the space.", "Our own script averages the atoms' charges, and gives any maximum of the density on a bond between two like atoms of a non-metal or metalloid to those atoms.", "Electrons between the atoms, as in an electride, count as an atom's unless the density has a maximum there."], "values": {"mean_charges_e": {"La": 1.51, "Al": -1.47, "S": -1.51}, "charges_of_unlike_sites_e": {"La1": 1.32, "La2": 1.55}, "mean_basin_volumes_Å3": {"La": 23.6, "Al": 34.3, "S": 28.7}}, "structure": {"cell": {"a": 9.474, "c": 5.954}, "sites": [["La", "2a", 0, 0, 0], ["La", "8h", 0.1925, 0.3964, 0], ["Al", "2b", 0, 0, 0.5], ["S", "8h", 0.103, 0.6983, 0]], "relaxed_in": "r²SCAN+rVV10", "starting_structure": "a guess, made by putting other elements into a known structure and scaling its cell"}, "ground_state": {"method": "r²SCAN+rVV10", "program": "our DFT code", "energy_above_hull_meV_per_atom": 71, "magnetic_order": "none"}, "run_times": {"this_property": ["Our DFT code, r²SCAN+rVV10 single point with Bader charges (10 atoms, 320 k-points): 11 s on 16 vCPUs (AMD EPYC)."]}}